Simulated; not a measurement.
{"reaction": "Rh(CH2CHCH2)3 + HI → Rh(CH2CHCH2)2I + CH3CHCH2", "what": "Protolysis in the gas: the I of HI takes the place of CH2CHCH2 on Rh, and that leaves with its H.", "abbreviations": {"CH2CHCH2": "allyl"}, "about": "One reaction of two uncharged molecules in the gas. The first is a precursor for atomic layer or chemical vapour deposition, a fragment of one or the product of its earlier exchanges, and the other a co-reactant, etchant, by-product or radical that it may meet. Such reactions run where doses overlap, and are only analogues of those on a surface. The reaction was listed by rule, so the same pair may react faster in another way, and its molecules may never have been made. Each is taken as a monomer, though some, such as BH3 and many of Al's, dimerise. Formulas show which atoms are joined, and no multiple bonds.", "method": {"program": "PySCF 2.15.1, in Gaussian basis sets with density fitting. Elements beyond Kr have scalar-relativistic core potentials, and lighter ones no relativity.", "search": "The learned potential OrbMol-v2 searched each molecule's shapes, conformers and spins. It sought the path from random guesses with the bonds half made, and by drawing the free molecules together, and followed each saddle down on both sides. Isomers of one complex are taken to interconvert freely.", "structures": "The lowest few forms of each molecule and the lowest path's saddles were relaxed in ωB97X-D3(BJ), in def2-TZVP with def2-SVP on C and H. So were that path's intermediates, and the reactants' complex and the deepest one where the potential binds them by over 34 kJ/mol, in one whole spin. That functional also gave the harmonic vibrations (by finite differences), the dipoles, the Mayer bond orders and the Hirshfeld charges, whose free atoms are spherical, spin-restricted Hartree–Fock ones.", "energies": "Single points on those structures in def2-TZVPD, with no counterpoise correction. ωB97M-V is the main method, and each molecule has the spin that is lowest in it. Open shells are unrestricted, and so is a singlet saddle, pair's complex or molecule with a partly filled d shell, where ωB97X-D3(BJ) finds that lower. Those states were tested for stability only in that functional, from which the others start. The d⁰ molecules of Cr, Ru and Os were tested too, unless a doubt says otherwise, but are taken as open shells only where all four functionals prefer that by 8 kJ/mol or more, since exact exchange favours it. Other singlet molecules are restricted and untested. r²SCAN has no exact exchange, and usually puts barriers too low. Spin–orbit coupling is left out, but for the levels of free O, OH and halogen atoms, which are from separate first-order PBE0 runs in our DFT code.", "thermal_terms": "Ideal gases at 1 bar, of rigid rotors with unscaled harmonic vibrations, each in one conformer. The entropy of modes under about 100 cm⁻¹ is damped by Grimme's formula. All the methods share these terms.", "rates": "Transition-state theory from the free reactants over each saddle, with Eckart's tunnelling. That is in series with their meeting, as hard spheres 5 Å across, and with the products' parting, by detailed balance with such a meeting (or for a single product, with its falling apart at kT/h). They're forward rates, in the limit of high pressure, with any complex in a steady state. An error of 10 kJ/mol changes one eightfold at 300 °C. The shared entropies' error can be tenfold too, and isn't in the spread."}, "known_errors": ["Against measurements on small molecules, ωB97M-V missed three of our five marks. Its reaction enthalpies are off by 7 kJ/mol on average (8%) in 27 cases with no transition metal, which passed, and by 20 (24%) in 14 with one, which missed. Its 16 rates of abstraction are off threefold on average, which passed. Its 12 other rates are off twentyfold, and their changes between like cases by 106%, which missed. The worst are its only two of transition metals: Ti(NMe2)4 with NH3 is ten million times too slow, for no known reason, and Fe(CO)4 with H2, which changes spin, 20,000 times too fast. Its 20 activation energies are off by 7 kJ/mol (42%), which missed. In that order CCSD(T), which lacks that Ti case, is off by 6%, 16%, elevenfold, eightfold and 21%. Four more cases have no calculated rate. Nearly all the rates are of silanes and germanes, and none is of Mo, W, Ru, Rh or Ir, nor of an exchange between centres, a silylation, an addition to an oxo or a transfer of O.", "In 47 random cases with a rate, most of them small, a separate search from other random starts gave one over ten times higher in 1 (2%), by 300,000 times, and over ten times lower in 2.", "DFT refines only the potential's lowest saddle for a stage, unless that fails. "], "molecules": {"Rh(CH2CHCH2)3": {"spin": "singlet", "reacting_bonds": ["Rh–C 2.13 Å, order 0.49; summed over that group's 3 donor atoms, 1.77"], "charges_e": ["Rh +0.39"], "dipole_D": 0.42, "symmetry_number": 1}, "HI": {"spin": "singlet", "reacting_bonds": ["H–I 1.61 Å, order 0.99"], "dipole_D": 0.51, "symmetry_number": 1}, "Rh(CH2CHCH2)2I": {"spin": "singlet", "reacting_bonds": ["Rh–I 2.64 Å, order 0.83"], "charges_e": ["Rh +0.30"], "dipole_D": 6.06, "symmetry_number": 2}, "CH3CHCH2": {"spin": "singlet", "reacting_bonds": ["H–C 1.10 Å, order 0.96"], "dipole_D": 0.39, "symmetry_number": 1}}, "reaction_enthalpy_at_298_K_kJ_mol": {"ωB97M-V": -82.7, "PW6B95-D3(BJ)": -90.7, "PBE0-D3(BJ)": -85.1, "r²SCAN-D4": -76.0, "range": "14.7 kJ/mol, 18% of their mean size", "signs": "agree"}, "of_which_zero_point_kJ_mol": 10.1, "reaction_entropy_at_298_K_J_mol_K": 46.8, "ωB97M-V_reaction_free_energy_at_1_bar_kJ_mol": {"100 °C": -99.8, "200 °C": -103.6, "300 °C": -107.1, "400 °C": -110.4}, "paths": [{"whole_spin": "singlet", "tries": 256, "path": "The lowest found. A lower one may exist.", "stages": [{"saddle_between": "the reactants' complex and the products' complex, by descents on the potential, whose saddle is like this one", "imaginary_mode_cm-1": "1102i", "enthalpy_over_the_free_reactants_at_298_K_kJ_mol": {"ωB97M-V": 30.7, "PW6B95-D3(BJ)": 22.7, "PBE0-D3(BJ)": 9.3, "r²SCAN-D4": 7.6, "range": "23.1 kJ/mol, 131% of their mean size", "signs": "agree"}, "of_which_zero_point_kJ_mol": 2.9, "entropy_at_298_K_J_mol_K": -151.8, "parting": ["Rh–C 2.14 Å, order 0.49; summed over that group's 3 donor atoms, 1.54", "H–I 2.03 Å, order 0.51"], "forming": ["Rh–I 3.86 Å, order 0.08", "H–C 1.49 Å, order 0.30"], "other_bonds_between_the_two": ["Rh–H 2.03 Å, order 0.17"], "charge_on_the_first_reactants_atoms_e": 0.39, "structure_Å": "Rh 0.00 0.00 0.00; C 0.24 0.75 2.13; H 0.78 0.03 2.76; H 0.41 1.78 2.44; C -1.12 0.41 1.78; H -1.84 1.22 1.62; C -1.49 -0.90 1.44; H -2.50 -1.08 1.06; H -0.98 -1.75 1.88; C -0.25 -1.54 -1.47; H -0.99 -2.24 -1.07; H -0.41 -1.25 -2.51; C 1.09 -1.59 -0.98; H 1.92 -1.22 -1.60; C 1.30 -1.77 0.39; H 2.28 -1.54 0.82; H 0.66 -2.45 0.96; C -1.37 1.33 -1.09; H -2.24 1.72 -0.56; H -1.59 0.81 -2.03; C -0.11 1.94 -0.91; H 0.02 2.73 -0.16; C 1.02 1.28 -1.44; H 0.92 0.77 -2.41; H 2.02 1.62 -1.16; I 3.38 1.31 1.33; H 1.41 0.80 1.21"}], "lowest_complexes_found": [{"what": "the products' complex", "enthalpy_over_the_free_reactants_at_298_K_kJ_mol": {"ωB97M-V": -133.4, "PW6B95-D3(BJ)": -135.8, "PBE0-D3(BJ)": -135.3, "r²SCAN-D4": -126.6, "range": "9.2 kJ/mol, 7% of their mean size", "signs": "agree"}, "entropy_at_298_K_J_mol_K": -145.9, "parting": ["Rh–C 2.28 Å, order 0.50; summed over that group's 3 donor atoms, 0.88", "H–I 2.94 Å, order 0.00"], "forming": ["Rh–I 2.68 Å, order 0.79", "H–C 1.10 Å, order 0.96"], "charge_on_the_first_reactants_atoms_e": 0.3}]}], "rates": {"°C": [100, 200, 300, 400], "log10_rate_constant_cm3_per_molecule_and_s": {"ωB97M-V": [-18.3, -17.4, -16.8, -16.4], "PW6B95-D3(BJ)": [-17.2, -16.6, -16.1, -15.7], "PBE0-D3(BJ)": [-15.4, -15.1, -14.9, -14.7], "r²SCAN-D4": [-15.2, -14.9, -14.7, -14.6], "range": [3.1, 2.5, 2.1, 1.8]}, "ωB97M-V_log10_chance_per_collision": [-8.7, -7.9, -7.3, -6.9], "ωB97M-V_limited_at_300_°C_by": "a saddle", "ωB97M-V_tunnelling_factor_at_the_highest_saddle": [2.3, 1.6, 1.4, 1.3]}, "run_times": ["search over shapes, conformers and spins, with the learned potential OrbMol-v2 (25 atoms): 241 s on 16 vCPUs (AMD EPYC).", "ωB97X-D3(BJ) relaxations and vibrations, and single points in four functionals, in PySCF, 2 runs (18 to 25 atoms): 1,379 to 2,402 s each on 8 vCPUs (AMD EPYC).", "search over shapes, conformers and spins, with the learned potential OrbMol-v2, 3 runs (2 to 18 atoms): 7 to 97 s each on 4 vCPUs (AMD EPYC, Intel Xeon).", "ωB97X-D3(BJ) relaxations and vibrations, and single points in four functionals, in PySCF, 2 runs (2 to 9 atoms): 11 to 117 s each on 4 vCPUs (AMD EPYC).", "search for a reaction's path, with the learned potential OrbMol-v2, 2 runs (27 atoms): 1,235 to 1,833 s each on 16 vCPUs (AMD EPYC, Intel Xeon).", "ωB97X-D3(BJ) saddle search and vibrations, and single points in four functionals, in PySCF (27 atoms): 2,192 s on 16 vCPUs (AMD EPYC).", "ωB97X-D3(BJ) relaxation of a complex, its vibrations, and single points in four functionals, in PySCF (27 atoms): 2,525 s on 16 vCPUs (AMD EPYC)."]}